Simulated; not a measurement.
{"material": "R-3m Pt₂Te₃(0001) on Fm-3m K₂Pt(111)", "family": "metals on semiconductors and insulators", "design": {"substrate": "K2Pt", "film": "Pt2Te3", "fit": 1}, "method": "One abrupt interface between two stoichiometric slabs in vacuum, at 0 K, with the film strained to the substrate. Indices are on the axes of each space group's standard setting. Each crystal was relaxed beforehand in r²SCAN+rVV10 in VASP. The learned potential PET-MAD ranked its faces and endings, and with D3 chose the arrangement, and but for magnetic metals and some other magnets set the film's thinning and inner displacements and each slab's far face, which DFT holds as they are. r²SCAN+rVV10 in our DFT code (PAW, 480 eV, dipole correction) relaxed up to 6 Å on each side of the interface, and the same atoms of each slab alone, for up to three pairs of endings. The values are those of the pair with the highest work of separation less the cost of its two cuts, which is the potential's less what the bare slabs gain in DFT. Band edges are those of the unstrained bulk crystals in HSE06, plus any spin–orbit shift from r²SCAN in VASP, lined up by the atoms' potentials in each slab's middle, and followed to the interface along any field there.", "check_against_measurements": {"summary": "The barriers were compared with published measurements on 249 pairs, whatever face was measured and with a pair's two barriers related by its measured gap, and were 0.45 eV off for electrons and 0.53 for holes (root mean square), with the largest misses on wide gaps. Their differences between two substrates under one metal beat predicting none, though for electrons only narrowly without the gaps of over 5 eV, but those between two metals on one substrate didn't: they were 0.44 eV off against 0.38, though 70% of those measured at 0.2 eV or more had the right sign. The works were compared with those of 62 pairs, mostly from liquid drops on ceramics or glass and then raised by 28% (the median by which the solid metals' calculated surface energies exceed their liquids' measured surface tensions), and were 0.76 J/m² too high on average, most of all on nitrides, SiC and diamond, and their differences were worse than predicting none (1.04 against 0.54 J/m²). The dipole is unchecked. Where two metals' barriers were calculated to differ by 0.65 eV or more, the measured difference was typically a third of that, so a ranking of metals is the calculation's, and may not hold in real contacts. The 25 electron barriers that were calculated at 0.6 eV or less, with 1.5 eV or more for holes, were 0.5 eV too low on average. About a fifth of the library was added after this comparison: most of its magnets, ordered alloys and semimetals, every crystal of over 24 atoms, and those with Pr, Nd or a noble gas. Eleven electron barriers with those metals, seven of them Cr's, were then 0.77 eV off, or 0.43 without Cr on BN, which was 2.2 eV too low. Three more were stopped unfinished.", "properties": {"electron barrier": {"bar": "missed, with an error in a change of substrate of 0.63 eV, against a bar of 0.40 and 1.31 for predicting no change", "least_change_taken_as_resolved": "0.65 eV"}, "hole barrier": {"bar": "missed, with an error in a change of substrate of 0.80 eV, against a bar of 0.40 and 1.71 for predicting no change", "least_change_taken_as_resolved": "0.8 eV"}}, "failed": {"a barrier's change between two metals on one substrate": "an error of 0.44 eV, against a bar of 0.40 and 0.38 for predicting no change", "work of separation": "an error in a change of 1.04 J/m², against a bar of 0.45 and 0.54 for predicting no change"}}, "known_limit": "Against measurements of liquid metals on crystals with a gap, this method's works of separation did worse than predicting no change. They are those of ideal, clean faces, and can be many times the measured ones, above all on diamond, SiC and nitrides. Our DFT code often warns that a k-mesh, which is shifted off Γ, lacks the crystal's symmetry. For 107 bulk crystals with that warning, the HSE06 gaps were within 0.1 eV of VASP's. Its effect on the slabs is untested.", "warnings": ["Nothing tests how far the two crystals would react in time, or whether this interface could be grown. Other faces, endings or oxygen contents can give very different values."], "substrate": {"formula": "K2Pt", "space_group": "Fm-3m", "lattice_lengths_A": [7.495, 7.495, 7.495], "face": "(111)", "cells_in_the_ending": 1, "outer_planes_before_relaxing": "K, Pt at 1.1 Å, K at 2.2 Å", "on_the_relaxed_bare_face": "each element's outermost atom lies at a depth of 0.0 Å for K and 1.1 Å for Pt", "hse06_gap_eV": 1.82, "r2scan_rvv10_gap_without_spin_orbit_coupling_eV": 1.55, "spin_orbit_coupling_included": true, "bare_ionisation_energy_eV": 3.04, "bare_electron_affinity_eV": 1.22}, "film": {"formula": "Pt2Te3", "space_group": "R-3m", "lattice_lengths_A": [4.014, 4.014, 51.778], "face": "(0001)", "cells_in_the_ending": 1, "outer_planes_before_relaxing": "Te, Pt at 1.4 Å, Te at 2.7 Å", "on_the_relaxed_bare_face": "each element's outermost atom lies at a depth of 0.0 Å for Te and 1.4 Å for Pt", "note": "The lattice lengths are the unstrained crystal's, and the bare levels the strained film's.", "bare_work_function_eV": 4.67}, "fit": "7 cells of Pt₂Te₃(0001) on 4 of K₂Pt(111), with [1-540] along [10-1], in 97.3 Å² and 142 atoms; the film is strained by −0.2% and −0.2% in the plane and +0.5% along its normal", "values": {"electron_barrier_eV": 1.6, "hole_barrier_eV": 0.23, "work_of_separation_J_per_m2": 0.33, "shortest_distance_across_A": 3.36, "interface_dipole_eV": 1.86}, "standard_errors": {}, "definitions": {"electron_barrier_eV": "The substrate's conduction edge less the Fermi level.", "hole_barrier_eV": "The Fermi level less the substrate's valence edge.", "work_of_separation_J_per_m2": "The energy to part the interface into two relaxed slabs, with the film still strained.", "shortest_distance_across_A": "The shortest distance between an atom of the substrate and one of the film.", "interface_dipole_eV": "How far joining raises the film's levels against the substrate's, from where a common vacuum level puts them."}, "search": ["the learned potential PET-MAD, with D3's dispersion, relaxed 32 placings, and has a work of separation of 0.52 J/m² for this one", "K₂Pt ends, before relaxing and in one cell of its face, in K, Pt at 1.1 Å, K at 2.2 Å", "Pt₂Te₃ ends, before relaxing and in one cell of its face, in Te, Pt at 1.4 Å, Te at 2.7 Å"], "other_endings": [], "bonding": "shortest distance across 3.36 Å (Te–K, the film's atom first); contacts within 1.17 times their covalent radii and 0.7 Å of both atoms' shortest: Te–K 6.2 per nm² at 3.36–3.72 Å", "structure": {"cell_A": [[10.6, 0.0, 0.0], [-5.3, 9.18, 0.0], [0.0, 0.0, 56.0]], "symbols": "K Pt K K Pt K K Pt K K Pt K K Pt K K Pt K K Pt K K Pt K K Pt K K Pt K K Pt K K Pt K K Pt K K Pt K K Pt K K Pt K K Pt K K Pt K K Pt K K Pt K K Pt K K Pt K K Pt K K Pt K Te Pt Te Te Pt Pt Te Te Pt Te Te Pt Te Te Pt Pt Te Te Pt Te Te Pt Te Te Pt Pt Te Te Pt Te Te Pt Te Te Pt Pt Te Te Pt Te Te Pt Te Te Pt Pt Te Te Pt Te Te Pt Te Te Pt Pt Te Te Pt Te Te Pt Te Te Pt Pt Te Te Pt Te", "substrate_atoms": 72, "positions_from_the_learned_potential_A": [[0.01, 0.01, 7.17], [2.66, 1.54, 8.33], [0.01, 3.07, 9.41], [2.65, 1.53, 11.56], [0.0, 3.06, 12.63], [0.0, 0.0, 13.71], [0.0, 3.06, 15.87], [0.0, 0.0, 16.95], [2.65, 1.53, 18.04], [0.0, 0.0, 20.2], [2.65, 1.53, 21.28], [0.0, 3.06, 22.36], [2.65, 1.53, 24.53], [-0.0, 3.06, 25.61], [5.3, 9.17, 26.75], [0.04, 3.02, 28.91], [5.33, 9.12, 29.92], [2.66, 1.47, 31.28], [-2.64, 4.6, 7.17], [0.01, 6.13, 8.33], [-2.64, 7.66, 9.41], [0.0, 6.12, 11.56], [-2.65, 7.65, 12.63], [-2.65, 4.59, 13.71], [-2.65, 7.65, 15.87], [-2.65, 4.59, 16.95], [-0.0, 6.12, 18.04], [-2.65, 4.59, 20.2], [0.0, 6.12, 21.28], [-2.65, 7.65, 22.36], [0.0, 6.12, 24.53], [-2.65, 7.65, 25.61], [-2.65, 4.59, 26.69], [-2.64, 7.67, 28.9], [7.96, 4.57, 29.83], [-0.17, 6.19, 31.13], [5.31, 0.01, 7.17], [7.96, 1.54, 8.33], [5.31, 3.07, 9.41], [7.95, 1.53, 11.56], [5.3, 3.06, 12.63], [5.3, 0.0, 13.71], [5.3, 3.06, 15.87], [5.3, 0.0, 16.95], [7.95, 1.53, 18.04], [5.3, 0.0, 20.2], [7.95, 1.53, 21.28], [5.3, 3.06, 22.36], [7.95, 1.53, 24.53], [5.3, 3.06, 25.61], [0.02, 9.17, 26.75], [5.27, 3.01, 28.91], [5.32, 0.01, 29.92], [8.11, 1.65, 31.16], [2.66, 4.6, 7.17], [5.31, 6.13, 8.33], [2.66, 7.66, 9.41], [5.3, 6.12, 11.56], [2.65, 7.65, 12.63], [2.65, 4.59, 13.71], [2.65, 7.65, 15.87], [2.65, 4.59, 16.95], [5.3, 6.12, 18.04], [2.65, 4.59, 20.2], [5.3, 6.12, 21.28], [2.65, 7.65, 22.36], [5.3, 6.12, 24.53], [2.65, 7.65, 25.61], [2.65, 4.6, 26.75], [2.65, 7.64, 28.99], [2.6, 4.55, 29.91], [5.33, 5.92, 31.06], [-1.86, 8.34, 48.83], [-4.13, 8.78, 47.43], [2.68, 1.35, 46.05], [-1.86, 8.35, 43.35], [-4.13, 8.79, 42.14], [-3.38, 6.6, 40.67], [-1.86, 8.35, 39.46], [-4.12, 8.8, 36.76], [2.67, 1.35, 35.32], [-1.86, 8.31, 33.94], [4.96, 7.03, 48.83], [2.68, 7.47, 47.43], [9.5, 0.04, 46.05], [4.95, 7.04, 43.35], [2.68, 7.48, 42.14], [3.44, 5.29, 40.67], [4.95, 7.04, 39.46], [2.67, 7.47, 36.81], [9.48, 0.06, 35.41], [4.92, 7.07, 34.06], [7.98, 4.41, 48.83], [5.71, 4.84, 47.43], [-3.37, 6.59, 46.05], [7.98, 4.42, 43.35], [5.71, 4.85, 42.14], [6.46, 2.67, 40.67], [7.98, 4.42, 39.46], [5.73, 4.85, 36.77], [-3.38, 6.6, 35.37], [7.97, 4.41, 33.93], [1.17, 5.72, 48.83], [-1.1, 6.15, 47.43], [0.41, 7.9, 46.05], [1.17, 5.73, 43.35], [-1.11, 6.17, 42.14], [-0.35, 3.98, 40.67], [1.16, 5.73, 39.46], [-1.12, 6.14, 36.77], [0.39, 7.89, 35.4], [1.2, 5.72, 34.05], [4.2, 3.09, 48.83], [1.93, 3.53, 47.43], [3.44, 5.28, 46.05], [4.19, 3.11, 43.35], [1.92, 3.54, 42.14], [2.68, 1.36, 40.67], [4.19, 3.1, 39.46], [1.92, 3.51, 36.76], [3.45, 5.29, 35.41], [4.22, 3.14, 33.96], [7.23, 0.47, 48.83], [4.96, 0.91, 47.43], [6.47, 2.66, 46.05], [7.22, 0.48, 43.35], [4.95, 0.92, 42.14], [0.41, 7.91, 40.67], [7.22, 0.48, 39.46], [4.92, 0.92, 36.75], [6.46, 2.66, 35.37], [7.19, 0.44, 34.05], [0.41, 1.78, 48.83], [8.74, 2.22, 47.43], [-0.34, 3.97, 46.05], [0.41, 1.79, 43.35], [8.74, 2.23, 42.14], [9.49, 0.04, 40.67], [0.41, 1.79, 39.46], [8.72, 2.24, 36.77], [-0.36, 3.97, 35.37], [0.36, 1.8, 33.95]], "relaxed_positions_A": [[0.01, 0.01, 7.17], [2.66, 1.54, 8.33], [0.01, 3.07, 9.41], [2.65, 1.53, 11.56], [0.0, 3.06, 12.63], [0.0, 0.0, 13.71], [0.0, 3.06, 15.87], [0.0, 0.0, 16.95], [2.65, 1.53, 18.04], [0.0, 0.0, 20.2], [2.65, 1.53, 21.28], [0.0, 3.06, 22.36], [2.65, 1.53, 24.53], [0.0, 3.06, 25.61], [5.29, 9.17, 26.71], [0.04, 3.02, 28.86], [5.33, 9.13, 29.97], [2.65, 1.49, 31.2], [-2.64, 4.6, 7.17], [0.01, 6.13, 8.33], [-2.64, 7.66, 9.41], [0.0, 6.12, 11.56], [-2.65, 7.65, 12.63], [-2.65, 4.59, 13.71], [-2.65, 7.65, 15.87], [-2.65, 4.59, 16.95], [0.0, 6.12, 18.04], [-2.65, 4.59, 20.2], [0.0, 6.12, 21.28], [-2.65, 7.65, 22.36], [0.0, 6.12, 24.53], [-2.65, 7.65, 25.61], [-2.65, 4.59, 26.69], [-2.64, 7.69, 28.85], [7.96, 4.58, 29.89], [-0.14, 6.18, 30.98], [5.31, 0.01, 7.17], [7.96, 1.54, 8.33], [5.31, 3.07, 9.41], [7.95, 1.53, 11.56], [5.3, 3.06, 12.63], [5.3, 0.0, 13.71], [5.3, 3.06, 15.87], [5.3, 0.0, 16.95], [7.95, 1.53, 18.04], [5.3, 0.0, 20.2], [7.95, 1.53, 21.28], [5.3, 3.06, 22.36], [7.95, 1.53, 24.53], [5.3, 3.06, 25.61], [0.01, 9.18, 26.71], [5.26, 3.02, 28.86], [5.32, 0.04, 29.97], [8.06, 1.63, 31.0], [2.66, 4.6, 7.17], [5.31, 6.13, 8.33], [2.66, 7.66, 9.41], [5.3, 6.12, 11.56], [2.65, 7.65, 12.63], [2.65, 4.59, 13.71], [2.65, 7.65, 15.87], [2.65, 4.59, 16.95], [5.3, 6.12, 18.04], [2.65, 4.59, 20.2], [5.3, 6.12, 21.28], [2.65, 7.65, 22.36], [5.3, 6.12, 24.53], [2.65, 7.65, 25.61], [2.65, 4.6, 26.71], [2.64, 7.65, 28.93], [2.6, 4.56, 29.97], [5.33, 5.97, 30.91], [-1.85, 8.36, 48.8], [-4.12, 8.8, 47.4], [2.7, 1.36, 46.02], [-1.85, 8.37, 43.32], [-4.12, 8.81, 42.11], [-3.37, 6.62, 40.64], [-1.85, 8.37, 39.43], [-4.12, 8.79, 36.76], [2.67, 1.35, 35.34], [-1.86, 8.31, 33.97], [4.97, 7.05, 48.8], [2.7, 7.48, 47.4], [9.51, 0.05, 46.02], [4.96, 7.06, 43.32], [2.69, 7.49, 42.11], [3.45, 5.31, 40.64], [4.96, 7.06, 39.43], [2.67, 7.47, 36.81], [9.48, 0.04, 35.42], [4.92, 7.06, 34.06], [8.0, 4.42, 48.8], [5.73, 4.86, 47.4], [-3.36, 6.61, 46.02], [7.99, 4.44, 43.32], [5.72, 4.87, 42.11], [6.48, 2.68, 40.64], [7.99, 4.43, 39.43], [5.72, 4.84, 36.78], [-3.38, 6.59, 35.39], [7.97, 4.41, 33.96], [1.18, 5.73, 48.8], [-1.09, 6.17, 47.4], [0.43, 7.92, 46.02], [1.18, 5.75, 43.32], [-1.09, 6.18, 42.11], [-0.34, 4.0, 40.64], [1.18, 5.74, 39.43], [-1.12, 6.14, 36.77], [0.39, 7.89, 35.41], [1.19, 5.71, 34.05], [4.21, 3.11, 48.8], [1.94, 3.55, 47.4], [3.45, 5.3, 46.02], [4.21, 3.12, 43.32], [1.93, 3.56, 42.11], [2.69, 1.37, 40.64], [4.21, 3.12, 39.43], [1.91, 3.51, 36.76], [3.44, 5.28, 35.42], [4.21, 3.13, 33.99], [7.24, 0.49, 48.8], [4.97, 0.93, 47.4], [6.48, 2.68, 46.02], [7.23, 0.5, 43.32], [4.96, 0.94, 42.11], [0.42, 7.93, 40.64], [7.23, 0.5, 39.43], [4.93, 0.92, 36.76], [6.46, 2.66, 35.39], [7.2, 0.44, 34.04], [0.42, 1.8, 48.8], [8.75, 2.24, 47.4], [-0.33, 3.99, 46.02], [0.42, 1.81, 43.32], [8.75, 2.25, 42.11], [9.51, 0.06, 40.64], [0.42, 1.81, 39.43], [8.72, 2.23, 36.77], [-0.36, 3.97, 35.39], [0.36, 1.78, 33.98]], "largest_force_eV_per_A": 0.02}, "run_times": ["structure search with the learned potential PET-MAD and D3 (142 atoms): 101 s on 16 vCPUs (Intel Xeon).", "r²SCAN+rVV10 potentials and edges of a bulk crystal in our DFT code (3 atoms): 7 s on 16 vCPUs (AMD EPYC).", "HSE06 band edges of a bulk crystal in our DFT code (3 atoms): 7 s on 16 vCPUs (AMD EPYC).", "r²SCAN+rVV10 relaxation of a slab in our DFT code, 3 runs (70 to 142 atoms): 44 to 1,299 s each on 16 vCPUs (AMD EPYC).", "r²SCAN+rVV10 single point of a slab in our DFT code (142 atoms): 610 s on 60 vCPUs (Intel Xeon).", "r²SCAN+rVV10 single point of a slab in our DFT code, 2 runs (70 to 72 atoms): 77 to 160 s each on 16 vCPUs (AMD EPYC, Intel Xeon)."]}